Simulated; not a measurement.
{"formula": "Eu(OH)At", "space_group": "Pnma", "property": "orbital make-up of the electronic states", "method": {"name": "r²SCAN, with Löwdin's projections of the states", "program": "our DFT code", "known_error": "In our tests on 61 crystals, our DFT code and VASP agreed within 0.05 eV on a centre and 1 point on a share nine times in ten, but another choice of orbitals often changes a share by 10 to 60% of itself, and typically moves a centre by 0.1 eV, or by 0.3 for an early metal's d and 0.7 for a metal's p."}, "notes": ["Our DFT code projects the states on free atoms' orbitals, made orthogonal by Löwdin's method, and our own script averages over energy, so counts and shares are approximate.", "A shell's centre is the mean energy of the middle 80% of its filled states, over all its element's atoms, and its marks are the means around their 10% and 90% points. Its count includes its share of the bonds, so a formally empty shell has one too.", "What a shell has below the lowest energy that is counted, as in the 2s bands of N, O and F, is left out, so its count can be short.", "Energies are from the valence-band top, and states are counted down to −12 eV. A shell may have gaps between its marks, so its centre is a mean and needn't be a level. Weight in a distant band can pull a mark far out, and the centre too.", "The shares of the highest filled and the lowest empty state are means over any states that are degenerate with them. Those within 0.3 eV can differ, since a flatter band nearby can outweigh that state.", "The d shell of Eu is wide enough to take in part of the neighbours' states, so its weight in the filled states can be too high.", "These states are calculated without spin–orbit coupling, which would split At 6p and Eu 4f, and could mix or swap the make-up of the band edges.", "The remaining notes are on the crystal's structure and ground state.", "Nearly all the compounds of At from which the hull is built are copies of like elements' compounds, so a missing competing phase is likelier than usual.", "r²SCAN can make the volume of a compound of divalent Eu 5% too small. Spin–orbit coupling, left out unless a result names it, is strong in At. In our r²SCAN tests it raised four astatides' formation energies by 0.2 eV per At atom, lowered KAtF₄'s by as much, and narrowed the astatides' gaps by up to 0.9 eV.", "r²SCAN puts europium's filled 4f states too high, so the real gap may be much wider than r²SCAN's.", "The ground state's two gaps alone don't show whether spin–orbit coupling has inverted the bands.", "With spin–orbit coupling a gap in r²SCAN is usually too narrow, unless the bands are inverted, so it needn't be nearer the real one than the gap without.", "r²SCAN can choose the wrong magnetic order, or give one to a crystal that really has none."], "caution": "Some of these results are doubtful; see the notes after them.", "values": {"filled_shells": {"Eu 5d": {"electrons_per_atom": 0.9, "centre_eV": -5.08, "lower_mark_eV": -7.9, "upper_mark_eV": -3.0}, "Eu 4f": {"electrons_per_atom": 7.0, "centre_eV": -0.13, "lower_mark_eV": -0.2, "upper_mark_eV": 0.0}, "O 2p": {"electrons_per_atom": 4.9, "centre_eV": -6.2, "lower_mark_eV": -8.9, "upper_mark_eV": -4.7}, "H 1s": {"electrons_per_atom": 0.3, "centre_eV": -8.86, "lower_mark_eV": -9.0, "upper_mark_eV": -8.0}, "At 6p": {"electrons_per_atom": 5.3, "centre_eV": -4.16, "lower_mark_eV": -5.3, "upper_mark_eV": -3.3}}, "shares_within_0.3_eV_of_the_valence_band_top_percent": {"Eu 4f": 99, "Eu 5d": 1}, "shares_within_0.3_eV_of_the_conduction_band_bottom_percent": {"Eu 5d": 6, "H 1s": 4, "Eu 4f": 4, "At 6p": 3, "O 2p": 2, "the rest": 81}, "shares_of_the_highest_filled_state_percent": {"Eu 4f": 97, "O 2p": 1, "At 6p": 1, "the rest": 1}, "shares_of_the_lowest_empty_state_percent": {"Eu 4f": 7, "Eu 5d": 5, "H 1s": 4, "O 2p": 1, "the rest": 83}, "other_spins_edge_below_the_valence_band_top_eV": 2.85, "other_spins_edge_above_the_conduction_band_bottom_eV": 0.36, "top_and_bottom_have_opposite_spins": false}, "structure": {"cell": {"a": 7.865, "b": 4.252, "c": 10.94}, "sites": [["Eu", "4c", 0.1762, 0.25, 0.0765], ["O", "4c", 0.3718, 0.25, 0.4684], ["H", "4c", 0.2934, 0.25, 0.4004], ["At", "4c", 0.4731, 0.25, 0.8205]], "relaxed_in": "r²SCAN", "starting_structure": "a guess, made by putting other elements into another crystal's structure, with its cell estimated from like compounds, by learned potentials and a fit to DFT's volumes"}, "ground_state": {"method": "r²SCAN", "program": "our DFT code", "energy_above_hull_meV_per_atom": 0, "magnetic_order": "ferromagnetic"}, "notes_on_the_results": {"notes": ["At the conduction-band bottom the band is so light that few k-points lie near it, so the shares within 0.3 eV of it may be off by 10 points.", "The rest of the states lies in shells that aren't named, such as most elements' outer s, or in no orbital, as between the atoms. At the conduction-band bottom it is so large that the named shells are a poor description. Most metals' empty p shells aren't projected on, so their neighbours' counts and shares take in part of that weight."]}, "run_times": {"this_property": ["Our DFT code, r²SCAN single point with density of states (16 atoms, 84 k-points, 455-point k-mesh for the density of states, spin-polarised): 61 s on 16 vCPUs (AMD EPYC)."]}}